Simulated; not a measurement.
{"material": "Fddd TiSi₂(001) on P-3m1 PtS₂(0001)", "family": "metals on semiconductors and insulators", "design": {"substrate": "PtS2", "film": "TiSi2", "fit": 1}, "method": "One abrupt interface between two stoichiometric slabs in vacuum, at 0 K, with the film strained to the substrate. Indices are on the axes of each space group's standard setting. Each crystal was relaxed beforehand in r²SCAN+rVV10 in VASP. The learned potential PET-MAD ranked its faces and endings, and with D3 chose the arrangement, and but for magnetic metals and some other magnets set the film's thinning and inner displacements and each slab's far face, which DFT holds as they are. r²SCAN+rVV10 in our DFT code (PAW, 480 eV, dipole correction) relaxed up to 6 Å on each side of the interface, and the same atoms of each slab alone, for up to three pairs of endings. The values are those of the pair with the highest work of separation less the cost of its two cuts, which is the potential's less what the bare slabs gain in DFT. Band edges are those of the unstrained bulk crystals in HSE06, plus any spin–orbit shift from r²SCAN in VASP, lined up by the atoms' potentials in each slab's middle, and followed to the interface along any field there.", "check_against_measurements": {"summary": "The barriers were compared with published measurements on 249 pairs, whatever face was measured and with a pair's two barriers related by its measured gap, and were 0.45 eV off for electrons and 0.53 for holes (root mean square), with the largest misses on wide gaps. Their differences between two substrates under one metal beat predicting none, though for electrons only narrowly without the gaps of over 5 eV, but those between two metals on one substrate didn't: they were 0.44 eV off against 0.38, though 70% of those measured at 0.2 eV or more had the right sign. The works were compared with those of 62 pairs, mostly from liquid drops on ceramics or glass and then raised by 28% (the median by which the solid metals' calculated surface energies exceed their liquids' measured surface tensions), and were 0.76 J/m² too high on average, most of all on nitrides, SiC and diamond, and their differences were worse than predicting none (1.04 against 0.54 J/m²). The dipole is unchecked. Where two metals' barriers were calculated to differ by 0.65 eV or more, the measured difference was typically a third of that, so a ranking of metals is the calculation's, and may not hold in real contacts. The 25 electron barriers that were calculated at 0.6 eV or less, with 1.5 eV or more for holes, were 0.5 eV too low on average. About a fifth of the library was added after this comparison: most of its magnets, ordered alloys and semimetals, every crystal of over 24 atoms, and those with Pr, Nd or a noble gas. Eleven electron barriers with those metals, seven of them Cr's, were then 0.77 eV off, or 0.43 without Cr on BN, which was 2.2 eV too low. Three more were stopped unfinished.", "properties": {"electron barrier": {"bar": "missed, with an error in a change of substrate of 0.63 eV, against a bar of 0.40 and 1.31 for predicting no change", "least_change_taken_as_resolved": "0.65 eV"}, "hole barrier": {"bar": "missed, with an error in a change of substrate of 0.80 eV, against a bar of 0.40 and 1.71 for predicting no change", "least_change_taken_as_resolved": "0.8 eV"}}, "failed": {"a barrier's change between two metals on one substrate": "an error of 0.44 eV, against a bar of 0.40 and 0.38 for predicting no change", "work of separation": "an error in a change of 1.04 J/m², against a bar of 0.45 and 0.54 for predicting no change"}}, "known_limit": "Against measurements of liquid metals on crystals with a gap, this method's works of separation did worse than predicting no change. They are those of ideal, clean faces, and can be many times the measured ones, above all on diamond, SiC and nitrides.", "warnings": ["Nothing tests how far the two crystals would react in time, or whether this interface could be grown. Other faces, endings or oxygen contents can give very different values."], "substrate": {"formula": "PtS2", "space_group": "P-3m1", "lattice_lengths_A": [3.556, 3.556, 5.094], "face": "(0001)", "cells_in_the_ending": 1, "outer_planes_before_relaxing": "S, Pt at 1.2 Å, S at 2.5 Å", "on_the_relaxed_bare_face": "each element's outermost atom lies at a depth of 0.0 Å for S and 1.2 Å for Pt", "hse06_gap_eV": 1.2, "r2scan_rvv10_gap_without_spin_orbit_coupling_eV": 0.73, "spin_orbit_coupling_included": true, "bare_ionisation_energy_eV": 5.98, "bare_electron_affinity_eV": 4.78}, "film": {"formula": "TiSi2", "space_group": "Fddd", "lattice_lengths_A": [4.777, 8.226, 8.508], "face": "(001)", "cells_in_the_ending": 1, "outer_planes_before_relaxing": "TiSi₂, TiSi₂ at 2.1 Å", "on_the_relaxed_bare_face": "each element's outermost atom lies at a depth of 0.0 Å for Ti and 0.0 Å for Si", "note": "The lattice lengths are the unstrained crystal's, and the bare levels the strained film's.", "bare_work_function_eV": 3.73}, "fit": "4 cells of TiSi₂(001) on 7 of PtS₂(0001), with [1-10] along [5-4-10], in 76.7 Å² and 177 atoms; the film is strained by −0.9% and −1.5% in the plane and +0.8% along its normal", "values": {"electron_barrier_eV": 0.62, "hole_barrier_eV": 0.58, "work_of_separation_J_per_m2": 1.14, "shortest_distance_across_A": 2.21, "interface_dipole_eV": -1.67}, "standard_errors": {}, "definitions": {"electron_barrier_eV": "The substrate's conduction edge less the Fermi level.", "hole_barrier_eV": "The Fermi level less the substrate's valence edge.", "work_of_separation_J_per_m2": "The energy to part the interface into two relaxed slabs, with the film still strained.", "shortest_distance_across_A": "The shortest distance between an atom of the substrate and one of the film.", "interface_dipole_eV": "How far joining raises the film's levels against the substrate's, from where a common vacuum level puts them."}, "search": ["the learned potential PET-MAD, with D3's dispersion, relaxed 32 placings, and has a work of separation of 1.39 J/m² for this one", "PtS₂ ends, before relaxing and in one cell of its face, in S, Pt at 1.2 Å, S at 2.5 Å", "TiSi₂ ends, before relaxing and in one cell of its face, in TiSi₂, TiSi₂ at 2.1 Å"], "other_endings": [], "bonding": "shortest distance across 2.21 Å (Si–S, the film's atom first); contacts within 1.17 times their covalent radii and 0.7 Å of both atoms' shortest: Si–S 5.2 per nm² at 2.21–2.45 Å, Ti–S 7.8 per nm² at 2.48–2.77 Å", "structure": {"cell_A": [[-1.778, 9.239, 0.0], [-7.112, -6.159, 0.0], [0.0, 0.0, 50.4]], "symbols": "S Pt S S Pt S S Pt S S Pt S S Pt S S Pt S S Pt S S Pt S S Pt S S Pt S S Pt S S Pt S S Pt S S Pt S S Pt S S Pt S S Pt S S Pt S S Pt S S Pt S S Pt S S Pt S S Pt S S Pt S S Pt S S Pt S S Pt S S Pt S S Pt S S Pt S S Pt S S Pt S S Pt S S Pt S S Pt S Ti Si Si Ti Si Si Ti Si Si Ti Si Si Ti Si Si Ti Si Si Ti Si Si Ti Si Si Ti Si Si Ti Si Si Ti Si Si Ti Si Si Ti Si Si Ti Si Si Ti Si Si Ti Si Si Ti Si Si Ti Si Si Ti Si Si Ti Si Si Ti Si Si Ti Si Si Ti Si Si Ti Si Si", "substrate_atoms": 105, "positions_from_the_learned_potential_A": [[-3.56, -2.06, 7.32], [-5.34, -3.09, 8.56], [-5.34, -1.03, 9.77], [-3.56, -2.05, 12.41], [-5.33, -3.08, 13.63], [-5.33, -1.03, 14.86], [-3.56, -2.05, 17.5], [-5.33, -3.08, 18.72], [-5.33, -1.03, 19.95], [-3.56, -2.05, 22.59], [-5.33, -3.08, 23.82], [-5.33, -1.03, 25.04], [-3.6, -1.97, 27.7], [-5.35, -3.03, 28.82], [-5.17, -1.07, 30.94], [-5.34, 1.02, 7.32], [-7.12, -0.01, 8.56], [-7.12, 2.05, 9.77], [-5.33, 1.03, 12.41], [-7.11, -0.0, 13.63], [-7.11, 2.05, 14.86], [-5.33, 1.03, 17.5], [-7.11, -0.0, 18.72], [-7.11, 2.05, 19.95], [-5.33, 1.03, 22.59], [-7.11, -0.0, 23.82], [-7.11, 2.05, 25.04], [-5.32, 0.99, 27.62], [-7.08, 0.02, 28.86], [-7.03, 2.08, 30.02], [-1.78, 1.02, 7.32], [-3.56, -0.01, 8.56], [-3.56, 2.05, 9.77], [-1.78, 1.03, 12.41], [-3.56, -0.0, 13.63], [-3.56, 2.05, 14.86], [-1.78, 1.03, 17.5], [-3.56, -0.0, 18.72], [-3.56, 2.05, 19.95], [-1.78, 1.03, 22.59], [-3.56, -0.0, 23.82], [-3.56, 2.05, 25.04], [-1.7, 1.13, 27.6], [-3.59, 0.05, 28.88], [-3.6, 2.16, 30.06], [-3.56, 4.1, 7.32], [-5.34, 3.07, 8.56], [-5.34, 5.13, 9.77], [-3.56, 4.11, 12.41], [-5.33, 3.08, 13.63], [-5.33, 5.13, 14.86], [-3.56, 4.11, 17.5], [-5.33, 3.08, 18.72], [-5.33, 5.13, 19.95], [-3.56, 4.11, 22.59], [-5.33, 3.08, 23.82], [-5.33, 5.13, 25.04], [-3.5, 4.16, 27.61], [-5.33, 3.1, 28.74], [-5.42, 5.16, 30.02], [-7.12, 4.1, 7.32], [-1.78, 9.23, 8.56], [-7.12, -4.11, 9.77], [-7.11, 4.11, 12.41], [0.0, 0.0, 13.63], [-7.11, -4.11, 14.86], [-7.11, 4.11, 17.5], [0.0, 0.0, 18.72], [-7.11, -4.11, 19.95], [-7.11, 4.11, 22.59], [0.0, 0.0, 23.82], [-7.11, -4.11, 25.04], [-7.15, 3.97, 27.49], [-0.01, 0.02, 28.84], [-7.04, -4.12, 30.05], [-7.12, -2.06, 7.32], [-1.78, 3.07, 8.56], [-1.78, 5.13, 9.77], [-7.11, -2.05, 12.41], [-1.78, 3.08, 13.63], [-1.78, 5.13, 14.86], [-7.11, -2.05, 17.5], [-1.78, 3.08, 18.72], [-1.78, 5.13, 19.95], [-7.11, -2.05, 22.59], [-1.78, 3.08, 23.82], [-1.78, 5.13, 25.04], [-7.08, -1.99, 27.66], [-1.75, 3.13, 28.88], [-1.72, 5.18, 30.17], [-1.78, 7.18, 7.32], [-3.56, 6.15, 8.56], [-1.78, -1.03, 9.77], [-1.78, 7.19, 12.41], [-3.56, 6.16, 13.63], [-1.78, -1.03, 14.86], [-1.78, 7.19, 17.5], [-3.56, 6.16, 18.72], [-1.78, -1.03, 19.95], [-1.78, 7.19, 22.59], [-3.56, 6.16, 23.82], [-1.78, -1.03, 25.04], [-1.91, 7.24, 27.6], [-3.57, 6.22, 28.89], [-1.89, -1.02, 30.18], [-5.71, 1.28, 43.08], [-8.42, 0.84, 43.02], [-7.44, 3.27, 43.02], [-7.49, -0.26, 40.92], [-2.17, 7.93, 40.92], [-6.57, 2.33, 40.91], [-7.93, 2.05, 38.79], [-7.04, 4.65, 38.79], [-1.71, 5.6, 38.79], [-6.15, 3.59, 36.69], [-7.04, 0.98, 36.67], [-8.8, 3.12, 36.67], [-5.72, 1.29, 34.51], [-8.34, 0.78, 34.55], [-7.5, 3.3, 34.54], [-6.67, -4.88, 32.37], [-2.08, 7.87, 32.51], [-6.66, 2.43, 32.31], [-4.82, -3.34, 43.08], [-7.53, -3.78, 43.02], [-6.55, -1.35, 43.02], [-6.6, -4.88, 40.92], [-1.28, 3.31, 40.92], [-5.68, -2.29, 40.91], [-7.04, -2.57, 38.79], [-6.15, 0.03, 38.79], [-0.82, 0.98, 38.79], [-5.26, -1.03, 36.66], [-6.14, -3.64, 36.66], [-7.92, -1.51, 36.69], [-4.8, -3.35, 34.5], [-7.47, -3.83, 34.58], [-6.63, -1.25, 34.54], [-7.53, -0.29, 32.26], [-1.3, 3.27, 32.53], [-6.0, -2.43, 32.54], [-2.15, 4.36, 43.08], [-4.86, 3.92, 43.02], [-3.88, 6.35, 43.02], [-3.93, 2.82, 40.92], [-5.73, 4.85, 40.92], [-3.02, 5.41, 40.91], [-4.37, 5.13, 38.79], [-3.48, 7.73, 38.79], [-5.27, 2.52, 38.79], [-2.59, 6.67, 36.68], [-3.51, 4.06, 36.68], [-5.27, 6.19, 36.67], [-2.17, 4.37, 34.59], [-4.81, 3.87, 34.55], [-3.95, 6.4, 34.57], [-2.98, -1.76, 32.34], [-5.63, 4.77, 32.29], [-3.11, 5.44, 32.52], [-1.26, -0.26, 43.08], [-3.97, -0.7, 43.02], [-2.99, 1.73, 43.02], [-3.04, -1.8, 40.92], [-4.84, 0.23, 40.92], [-2.13, 0.79, 40.91], [-3.48, 0.51, 38.79], [-2.59, 3.11, 38.79], [-4.38, -2.1, 38.79], [-1.7, 2.05, 36.68], [-2.61, -0.56, 36.68], [-4.38, 1.57, 36.66], [-1.25, -0.27, 34.57], [-3.91, -0.79, 34.55], [-3.06, 1.77, 34.58], [-3.87, 2.82, 32.4], [-4.55, 0.37, 32.54], [-2.13, 0.84, 32.5]], "relaxed_positions_A": [[-3.56, -2.06, 7.32], [-5.34, -3.09, 8.56], [-5.34, -1.03, 9.77], [-3.56, -2.05, 12.41], [-5.33, -3.08, 13.63], [-5.33, -1.03, 14.86], [-3.56, -2.05, 17.5], [-5.33, -3.08, 18.72], [-5.33, -1.03, 19.95], [-3.56, -2.05, 22.59], [-5.33, -3.08, 23.82], [-5.33, -1.03, 25.04], [-3.62, -1.97, 27.64], [-5.37, -3.04, 28.74], [-5.21, -1.07, 31.02], [-5.34, 1.02, 7.32], [-7.12, -0.01, 8.56], [-7.12, 2.05, 9.77], [-5.33, 1.03, 12.41], [-7.11, 0.0, 13.63], [-7.11, 2.05, 14.86], [-5.33, 1.03, 17.5], [-7.11, 0.0, 18.72], [-7.11, 2.05, 19.95], [-5.33, 1.03, 22.59], [-7.11, 0.0, 23.82], [-7.11, 2.05, 25.04], [-5.3, 1.03, 27.51], [-7.07, 0.03, 28.63], [-7.04, 2.01, 29.97], [-1.78, 1.02, 7.32], [-3.56, -0.01, 8.56], [-3.56, 2.05, 9.77], [-1.78, 1.03, 12.41], [-3.56, 0.0, 13.63], [-3.56, 2.05, 14.86], [-1.78, 1.03, 17.5], [-3.56, 0.0, 18.72], [-3.56, 2.05, 19.95], [-1.78, 1.03, 22.59], [-3.56, 0.0, 23.82], [-3.56, 2.05, 25.04], [-1.67, 1.13, 27.58], [-3.6, 0.07, 28.77], [-3.6, 2.16, 30.04], [-3.56, 4.1, 7.32], [-5.34, 3.07, 8.56], [-5.34, 5.13, 9.77], [-3.56, 4.11, 12.41], [-5.33, 3.08, 13.63], [-5.33, 5.13, 14.86], [-3.56, 4.11, 17.5], [-5.33, 3.08, 18.72], [-5.33, 5.13, 19.95], [-3.56, 4.11, 22.59], [-5.33, 3.08, 23.82], [-5.33, 5.13, 25.04], [-3.51, 4.16, 27.6], [-5.33, 3.1, 28.72], [-5.45, 5.18, 29.99], [-7.12, 4.1, 7.32], [-1.78, 9.23, 8.56], [-7.12, -4.11, 9.77], [-7.11, 4.11, 12.41], [0.0, 0.0, 13.63], [-7.11, -4.11, 14.86], [-7.11, 4.11, 17.5], [0.0, 0.0, 18.72], [-7.11, -4.11, 19.95], [-7.11, 4.11, 22.59], [0.0, 0.0, 23.82], [-7.11, -4.11, 25.04], [-7.15, 3.95, 27.48], [-0.0, -0.0, 28.83], [-7.02, -4.15, 30.04], [-7.12, -2.06, 7.32], [-1.78, 3.07, 8.56], [-1.78, 5.13, 9.77], [-7.11, -2.05, 12.41], [-1.78, 3.08, 13.63], [-1.78, 5.13, 14.86], [-7.11, -2.05, 17.5], [-1.78, 3.08, 18.72], [-1.78, 5.13, 19.95], [-7.11, -2.05, 22.59], [-1.78, 3.08, 23.82], [-1.78, 5.13, 25.04], [-7.08, -2.02, 27.56], [-1.74, 3.13, 28.84], [-1.65, 5.19, 30.11], [-1.78, 7.18, 7.32], [-3.56, 6.15, 8.56], [-1.78, -1.03, 9.77], [-1.78, 7.19, 12.41], [-3.56, 6.16, 13.63], [-1.78, -1.03, 14.86], [-1.78, 7.19, 17.5], [-3.56, 6.16, 18.72], [-1.78, -1.03, 19.95], [-1.78, 7.19, 22.59], [-3.56, 6.16, 23.82], [-1.78, -1.03, 25.04], [-1.91, 7.22, 27.59], [-3.59, 6.21, 28.87], [-1.95, -0.99, 30.15], [-5.71, 1.28, 43.16], [-8.42, 0.83, 43.11], [-7.44, 3.27, 43.11], [-7.49, -0.26, 41.01], [-2.17, 7.93, 41.0], [-6.57, 2.33, 41.0], [-7.93, 2.05, 38.87], [-7.04, 4.65, 38.87], [-1.71, 5.6, 38.87], [-6.16, 3.59, 36.75], [-7.04, 0.98, 36.74], [-8.8, 3.12, 36.74], [-5.72, 1.31, 34.56], [-8.35, 0.77, 34.61], [-7.49, 3.29, 34.59], [-6.68, -4.89, 32.39], [-2.06, 7.82, 32.55], [-6.67, 2.43, 32.35], [-4.82, -3.34, 43.16], [-7.53, -3.79, 43.11], [-6.55, -1.35, 43.11], [-6.6, -4.88, 41.01], [-1.29, 3.31, 41.0], [-5.69, -2.29, 41.0], [-7.04, -2.57, 38.87], [-6.15, 0.03, 38.87], [-0.83, 0.98, 38.87], [-5.26, -1.03, 36.74], [-6.16, -3.65, 36.73], [-7.91, -1.51, 36.75], [-4.81, -3.38, 34.55], [-7.48, -3.84, 34.63], [-6.61, -1.26, 34.6], [-7.54, -0.34, 32.34], [-1.3, 3.26, 32.56], [-5.96, -2.43, 32.6], [-2.15, 4.36, 43.16], [-4.86, 3.91, 43.11], [-3.88, 6.35, 43.11], [-3.93, 2.82, 41.01], [-5.73, 4.85, 41.0], [-3.02, 5.41, 41.0], [-4.38, 5.13, 38.87], [-3.48, 7.73, 38.87], [-5.27, 2.52, 38.87], [-2.6, 6.67, 36.75], [-3.51, 4.06, 36.75], [-5.26, 6.19, 36.74], [-2.16, 4.37, 34.63], [-4.81, 3.88, 34.6], [-3.95, 6.39, 34.62], [-2.98, -1.74, 32.4], [-5.63, 4.76, 32.33], [-3.14, 5.44, 32.55], [-1.26, -0.26, 43.16], [-3.98, -0.71, 43.11], [-2.99, 1.73, 43.11], [-3.04, -1.8, 41.01], [-4.84, 0.23, 41.0], [-2.13, 0.79, 41.0], [-3.49, 0.51, 38.87], [-2.59, 3.11, 38.87], [-4.38, -2.1, 38.87], [-1.71, 2.05, 36.76], [-2.61, -0.56, 36.74], [-4.37, 1.58, 36.74], [-1.25, -0.28, 34.6], [-3.93, -0.8, 34.6], [-3.04, 1.78, 34.63], [-3.87, 2.82, 32.42], [-4.58, 0.37, 32.58], [-2.15, 0.87, 32.53]], "largest_force_eV_per_A": 0.052}, "run_times": ["structure search with the learned potential PET-MAD and D3 (177 atoms): 327 s on 16 vCPUs (AMD EPYC).", "r²SCAN+rVV10 potentials and edges of a bulk crystal in our DFT code (3 atoms): 4 s on 16 vCPUs (AMD EPYC).", "HSE06 band edges of a bulk crystal in our DFT code (3 atoms): 6 s on 16 vCPUs (Intel Xeon).", "r²SCAN+rVV10 relaxation of a slab in our DFT code, 3 runs (72 to 177 atoms): 37 to 360 s each on 16 vCPUs (AMD EPYC).", "r²SCAN+rVV10 single point of a slab in our DFT code, 3 runs (72 to 177 atoms): 35 to 472 s each on 16 vCPUs (AMD EPYC, Intel Xeon)."]}